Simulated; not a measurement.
{"reaction": "GeHI3 + HI → GeI4 + H2", "what": "Protolysis in the gas: the I of HI takes the place of H on Ge, and that leaves with its H.", "about": "One reaction of two uncharged molecules in the gas. The first is a precursor for atomic layer or chemical vapour deposition, a fragment of one or the product of its earlier exchanges, and the other a co-reactant, etchant, by-product or radical that it may meet. Such reactions run where doses overlap, and are only analogues of those on a surface. The reaction was listed by rule, so the same pair may react faster in another way, and its molecules may never have been made. Each is taken as a monomer, though some, such as BH3 and many of Al's, dimerise. Formulas show which atoms are joined, and no multiple bonds.", "method": {"program": "PySCF 2.15.1, in Gaussian basis sets with density fitting. Elements beyond Kr have scalar-relativistic core potentials, and lighter ones no relativity.", "search": "The learned potential OrbMol-v2 searched each molecule's shapes, conformers and spins. It sought the path from random guesses with the bonds half made, and by drawing the free molecules together, and followed each saddle down on both sides. Isomers of one complex are taken to interconvert freely.", "structures": "The lowest few forms of each molecule and the lowest path's saddles were relaxed in ωB97X-D3(BJ), in def2-TZVP with def2-SVP on C and H. So were that path's intermediates, and the reactants' complex and the deepest one where the potential binds them by over 34 kJ/mol, in one whole spin. That functional also gave the harmonic vibrations (by finite differences), the dipoles, the Mayer bond orders and the Hirshfeld charges, whose free atoms are spherical, spin-restricted Hartree–Fock ones.", "energies": "Single points on those structures in def2-TZVPD, with no counterpoise correction. ωB97M-V is the main method, and each molecule has the spin that is lowest in it. Open shells are unrestricted, and so is a singlet saddle, pair's complex or molecule with a partly filled d shell, where ωB97X-D3(BJ) finds that lower. Those states were tested for stability only in that functional, from which the others start. The d⁰ molecules of Cr, Ru and Os were tested too, unless a doubt says otherwise, but are taken as open shells only where all four functionals prefer that by 8 kJ/mol or more, since exact exchange favours it. Other singlet molecules are restricted and untested. r²SCAN has no exact exchange, and usually puts barriers too low. Spin–orbit coupling is left out, but for the levels of free O, OH and halogen atoms, which are from separate first-order PBE0 runs in our DFT code.", "CCSD(T)": "On restricted Hartree–Fock orbitals with a frozen core, in def2-TZVPP, plus MP2's change on going to def2-QZVPP. It isn't extrapolated to a complete basis. Transition metals' outer s and p shells, and the d shells of Ga to Br and In to I, are correlated in these valence bases with no counterpoise correction, which overbinds their saddles and complexes (by up to 26 kJ/mol, or 39%, in a few tests in MP2).", "thermal_terms": "Ideal gases at 1 bar, of rigid rotors with unscaled harmonic vibrations, each in one conformer. The entropy of modes under about 100 cm⁻¹ is damped by Grimme's formula. All the methods share these terms.", "rates": "Transition-state theory from the free reactants over each saddle, with Eckart's tunnelling. That is in series with their meeting, as hard spheres 5 Å across, and with the products' parting, by detailed balance with such a meeting (or for a single product, with its falling apart at kT/h). They're forward rates, in the limit of high pressure, with any complex in a steady state. An error of 10 kJ/mol changes one eightfold at 300 °C. The shared entropies' error can be tenfold too, and isn't in the spread."}, "known_errors": ["Against measurements on small molecules, ωB97M-V missed three of our five marks. Its reaction enthalpies are off by 7 kJ/mol on average (8%) in 27 cases with no transition metal, which passed, and by 20 (24%) in 14 with one, which missed. Its 16 rates of abstraction are off threefold on average, which passed. Its 12 other rates are off twentyfold, and their changes between like cases by 106%, which missed. The worst are its only two of transition metals: Ti(NMe2)4 with NH3 is ten million times too slow, for no known reason, and Fe(CO)4 with H2, which changes spin, 20,000 times too fast. Its 20 activation energies are off by 7 kJ/mol (42%), which missed. In that order CCSD(T), which lacks that Ti case, is off by 6%, 16%, elevenfold, eightfold and 21%. Four more cases have no calculated rate. Nearly all the rates are of silanes and germanes, and none is of Mo, W, Ru, Rh or Ir, nor of an exchange between centres, a silylation, an addition to an oxo or a transfer of O.", "In 47 random cases with a rate, most of them small, a separate search from other random starts gave one over ten times higher in 1 (2%), by 300,000 times, and over ten times lower in 2.", "DFT refines only the potential's lowest saddle for a stage, unless that fails. "], "molecules": {"GeHI3": {"spin": "singlet", "reacting_bonds": ["Ge–H 1.53 Å, order 0.90"], "charges_e": ["Ge +0.24"], "dipole_D": 0.67, "symmetry_number": 3}, "HI": {"spin": "singlet", "reacting_bonds": ["H–I 1.61 Å, order 0.99"], "dipole_D": 0.51, "symmetry_number": 1}, "GeI4": {"spin": "singlet", "reacting_bonds": ["Ge–I 2.47 Å, order 1.08"], "charges_e": ["Ge +0.21"], "dipole_D": 0.0, "symmetry_number": 12}, "H2": {"spin": "singlet", "reacting_bonds": ["H–H 0.76 Å, order 1.00"], "dipole_D": 0.0, "symmetry_number": 2}}, "reaction_enthalpy_at_298_K_kJ_mol": {"ωB97M-V": -59.2, "PW6B95-D3(BJ)": -68.5, "PBE0-D3(BJ)": -64.7, "r²SCAN-D4": -64.8, "CCSD(T)": -64.1, "range": "9.3 kJ/mol, 14% of their mean size", "signs": "agree"}, "of_which_zero_point_kJ_mol": -7.0, "reaction_entropy_at_298_K_J_mol_K": -44.3, "ωB97M-V_reaction_free_energy_at_1_bar_kJ_mol": {"100 °C": -42.1, "200 °C": -37.2, "300 °C": -32.4, "400 °C": -27.6}, "paths": [{"whole_spin": "singlet", "tries": 192, "path": "The lowest found. A lower one may exist.", "stages": [{"saddle_between": "the reactants' complex and the products' complex, by descents in DFT", "imaginary_mode_cm-1": "1089i", "enthalpy_over_the_free_reactants_at_298_K_kJ_mol": {"ωB97M-V": 182.4, "PW6B95-D3(BJ)": 160.2, "PBE0-D3(BJ)": 153.0, "r²SCAN-D4": 153.5, "CCSD(T)": 179.3, "range": "29.4 kJ/mol, 18% of their mean size", "signs": "agree"}, "of_which_zero_point_kJ_mol": -0.9, "entropy_at_298_K_J_mol_K": -139.4, "parting": ["Ge–H 1.78 Å, order 0.38", "H–I 2.05 Å, order 0.30"], "forming": ["Ge–I 2.96 Å, order 0.58", "H–H 0.91 Å, order 0.46"], "other_bonds_between_the_two": ["Ge–H 1.95 Å, order 0.17"], "charge_on_the_first_reactants_atoms_e": 0.2, "structure_Å": "I 0.00 0.00 0.00; Ge -2.42 0.11 0.42; H -2.96 -0.41 2.03; I -4.12 0.11 -1.35; I -2.68 2.42 1.42; I -2.51 -2.84 0.47; H -2.88 -1.26 1.72"}]}], "rates": {"°C": [100, 200, 300, 400], "log10_rate_constant_cm3_per_molecule_and_s": {"ωB97M-V": [-38.9, -33.6, -30.0, -27.5], "PW6B95-D3(BJ)": [-35.8, -31.1, -28.0, -25.8], "PBE0-D3(BJ)": [-34.8, -30.3, -27.3, -25.2], "r²SCAN-D4": [-34.9, -30.4, -27.4, -25.3], "CCSD(T)": [-38.5, -33.2, -29.7, -27.3], "range": [4.1, 3.3, 2.7, 2.3]}, "ωB97M-V_log10_chance_per_collision": [-29.3, -24.0, -20.5, -18.0], "ωB97M-V_limited_at_300_°C_by": "a saddle", "ωB97M-V_tunnelling_factor_at_the_highest_saddle": [2.4, 1.7, 1.4, 1.3]}, "run_times": ["search over shapes, conformers and spins, with the learned potential OrbMol-v2, 4 runs (2 to 5 atoms): 7 to 18 s each on 4 vCPUs (AMD EPYC, Intel Xeon).", "ωB97X-D3(BJ) relaxations and vibrations, and single points in four functionals, in PySCF, 2 runs (5 atoms): 278 to 375 s each on 8 vCPUs (AMD EPYC).", "ωB97X-D3(BJ) relaxations and vibrations, and single points in four functionals, in PySCF, 2 runs (2 atoms): 8 to 11 s each on 4 vCPUs (AMD EPYC).", "search for a reaction's path, with the learned potential OrbMol-v2, 2 runs (7 atoms): 178 to 303 s each on 16 vCPUs (AMD EPYC).", "ωB97X-D3(BJ) saddle search and vibrations, and single points in four functionals, in PySCF (7 atoms): 2,327 s on 8 vCPUs (AMD EPYC).", "CCSD(T) in a triple-zeta basis, and MP2 in that and a quadruple-zeta one, in PySCF, 3 runs (5 to 7 atoms): 648 to 2,039 s each on 16 vCPUs (AMD EPYC, Intel Xeon).", "CCSD(T) in a triple-zeta basis, and MP2 in that and a quadruple-zeta one, in PySCF, 2 runs (2 atoms): 4 to 5 s each on 4 vCPUs (AMD EPYC)."]}